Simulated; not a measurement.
{"series": "Local modes of O_i–O_i in α-quartz SiO₂, by charge", "what_changes": "the charge", "about": "These values are gathered from the members' own records, and the series may have further members that aren't given here. A pair of members is compared in the methods that have both. The methods disagree on it if two put it in opposite orders, each by more than any stated margin, and it's otherwise too close to tell if one is within that margin. Signs are counted likewise. A percentage is null where the mean size is within the margin. Agreement between methods doesn't show that they're right.", "quantities": [{"quantity": "the harmonic wavenumber of the highest local vibrational mode of the defect's light atoms and their neighbours, in cm⁻¹", "methods_and_checks": ["Plane-wave PAW DFT in VASP, by finite displacements, in cells of 64 to 224 sites. Each method relaxes the defect itself, on one fixed lattice. A mode counts as local only outside the host's phonon bands, so a defect with none may still vibrate faster than one whose mode lies in a gap between them. Another method's value is for the mode that is highest in r²SCAN, though it may not be that method's own highest. It's r²SCAN's value times their ratio, which may be from a smaller cell or fewer k-points. A small v is a vacancy. For modes of heavier atoms, r²SCAN passed a check against 45 measured lines in semiconductors, with none in an oxide. It found no mode for one. Its harmonic values of the rest were 2.0% off on average and 9% at worst, and its changes between defects in one host were 8% off, with the right sign in 269 of the 270 that were over 3%. HSE06 was about 2% off, and PBEsol and RPBE 3 to 4% too low."], "members": [{"member": "-2", "note": "In r²SCAN it lies in the gap between the host's phonon bands, from 861 to 1062 cm⁻¹. The light atom with the largest share is O (48%), which is nearest to O at 1.47 Å and Si at 1.77 Å. The defect's other atoms may have a mode that lies higher, and above the bands.", "r²SCAN": 927.0, "HSE06": 1014.0, "PBEsol": 917.0, "RPBE": 884.0}, {"member": "0", "note": "In r²SCAN it lies 32% above the host's phonon bands. The light atom with the largest share is O (50%), which is nearest to O at 1.21 Å.", "r²SCAN": 1614.0, "HSE06": 1748.0, "PBEsol": 1551.0}, {"member": "+1", "note": "In r²SCAN it lies 39% above the host's phonon bands. The light atom with the largest share is O (50%), which is nearest to O at 1.16 Å.", "r²SCAN": 1708.0, "HSE06": 1881.0, "PBEsol": 1666.0, "RPBE": 1633.0}], "agreement": {"margin": 10.0, "all methods": {"on_each_member's_sign": {"agree": 3, "disagree": 0}, "on_each_pair's_order": {"agree": 3, "disagree": 0}}, "HSE06 against r²SCAN": {"on_each_member's_sign": {"agree": 3, "disagree": 0}, "on_each_pair's_order": {"agree": 3, "disagree": 0}, "mean_difference": 131.0, "mean_absolute_difference_as_percent_of_the_mean_size": 9.3, "mean_absolute_difference_in_changes_between_members_as_percent_of_their_mean_size": 11.0}, "PBEsol against r²SCAN": {"on_each_member's_sign": {"agree": 3, "disagree": 0}, "on_each_pair's_order": {"agree": 3, "disagree": 0}, "mean_difference": -38.3, "mean_absolute_difference_as_percent_of_the_mean_size": 2.7, "mean_absolute_difference_in_changes_between_members_as_percent_of_their_mean_size": 6.8}, "RPBE against r²SCAN": {"on_each_member's_sign": {"agree": 2, "disagree": 0}, "on_each_pair's_order": {"agree": 1, "disagree": 0}, "mean_difference": -59.0, "mean_absolute_difference_as_percent_of_the_mean_size": 4.5, "mean_absolute_difference_in_changes_between_members_as_percent_of_their_mean_size": 4.1}}}]}